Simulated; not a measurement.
{"property": "cleavage", "host": "SiC", "host_structure": "4H", "plane": "(0 1 -1 2)", "series": ["The cleavage of 4H-SiC", "The cleavage of 4H crystals on (0 1 -1 2)"], "definition": "The work of separation is the energy to part the crystal at a cut, per unit area, and so is the sum of the two new faces' energies. The rigid one moves the two sides apart with no atom relaxed, and the traction is its slope with the opening. The rigid values are those of the cut that is given, which of those that were tried is the weakest rigidly, without spin. The relaxed ones are those of the slab's own cut, which relaxes lower, and to which any reconstruction, or start that names no cut, belongs. The lowest work also counts any wider cell that was searched. Griffith's toughness is the stress intensity at which a sharp mode-I crack on this plane releases the lowest work, by anisotropic elasticity in plane strain. It is given as a range over the directions of the crack's front. It leaves out lattice trapping and plastic flow, so a ductile metal's real toughness is far higher. The z axis is the plane's normal, so a slab's upper face is (0 1 -1 2).", "method": "r²SCAN in VASP 6.6.1 (a patched build), on 56 atoms that are 16.5 Å thick, in a cell of 3.08 × 11.40 Å, with about 12.5 Å of vacuum once they're apart. The learned potential PET-MAD ranked 21 cuts of the plane's own cell, and searched the lowest for other forms, in 210 relaxations from shakes and bursts of heat. No wider cell was searched. r²SCAN then relaxed the starts that are listed, and every value and structure here is DFT's. No atom was added or removed, and a reconstruction of a longer period would be missed. Proposed forms in which a layer peels off were left out, since in a metastable crystal they begin another phase. So were clean faces on which the search's heat or hard shakes had put an atom on another element's site, or sunk one metal below another, which takes diffusion. The slab's middle, with 15 of its atoms, was held as in the crystal. The rest was relaxed on 14 k-points, and the energy is on 36 k-points, with Gaussian smearing of 0.1 eV and, where its faces differ, a dipole correction. A relaxation had that only if the slab has a gap and its two vacuum levels differ by over 1 eV. The closed cell has the same points in the plane, and its cut was opened by lengthening its third vector, with fewer points along that as it opens. All values are from plane waves to 600 eV and the PAW datasets Si and C_GW_new. Stresses were corrected for the basis's Pulay stress. Moments, parallel on each face, were tried on the atoms that lose bonds, in the rigid cut and in any low slab with a gap under 0.6 eV. A magnetic state is given if it's over 4 meV lower, so where moments are just setting in, a traction can be too high by a few per cent of the peak. PBEsol and r²SCAN+rVV10 repeated the key energies, and the traction at r²SCAN's peak, as single points on its structures, strained to their own lattices, but for r²SCAN+rVV10, which is on r²SCAN's. HSE06 repeated the relaxed work on the unstrained structures and 6 k-points, with r²SCAN's change to the finer mesh added. The other functionals had the starting moments of r²SCAN's magnetic states, and tried no others. Bader's charges are from critic2. Neighbours are listed out to 2.30 Å, or to 1.22 times the nearest one's distance if that is more, and gaps are those on the k-mesh. There is no spin–orbit coupling, zero-point motion or temperature.", "known_errors": "On the cases calculated so far, the main method missed its check against published measurements, most of them taken from abstracts or at second hand: Griffith's toughness was off by 31% (0.18 MPa√m) at the median of 37 measured planes of brittle crystals, and too low in 25, and the order was right in 92% of the pairs whose measurements differ by over 30%. The plane of lowest toughness was one that is seen to cleave most readily in 36 of 47 crystals. In a sample of planes, a finer k-mesh or a thicker slab moved the work by under 1%, but by 3% where a face reconstructs deeply. Single points in a second code, our DFT code, on the same structures gave most works within 2%, and all within about 4%. With dispersion a slab still attracts its images: twice the vacuum raised such functionals' works by up to 0.013 J/m², which is 3% of a layered crystal's. A harder search of the wider cells was then added wherever a wider form competes, except in metallic elements, but such a plane may have a still lower one. The traction is that of the cut of the lowest rigid work, and on the learned potential another cut's peak is over 10% lower in 4% of planes.", "doubts": ["The cut's two faces differ, and charge or a field can pass between them through so thin a slab. The work may then depend on its thickness.", "Some of these results are doubtful; see the notes after them."], "rigid_work_of_separation_J_per_m2": {"r2SCAN": 8.92, "PBEsol": 8.82, "r2SCAN+rVV10": 9.39}, "relaxed_work_of_separation_J_per_m2": {"r2SCAN": 6.89, "PBEsol": 6.71, "r2SCAN+rVV10": 7.36, "HSE06": 6.93}, "agreement_on_the_lowest_work": "The methods span 0.65 J/m², or 9% of their mean size.", "peak_traction_GPa": {"r2SCAN": 70.8, "PBEsol": 67.7, "r2SCAN+rVV10": 71.5}, "agreement_on_the_traction": "The methods span 3.8 GPa, or 5% of their mean size.", "opening_at_the_peak_r2SCAN_ang": 0.65, "Griffith_toughness_r2SCAN_MPa_sqrt_m": [1.81, 1.83], "stiffness_along_the_normal_r2SCAN_GPa": 485, "cut": {"bonds_broken_in_the_cell": "4 Si–C of 1.88 Å, 2 Si–C of 1.89 Å", "outermost_atoms": "1 C on the upper face and 1 Si on the lower", "shape": "the sides interlock by 0.10 Å", "bonds_broken_per_nm2": 17.1, "rigid_work_per_broken_bond_r2SCAN_eV": 3.25}, "perfect_crystal_r2SCAN": {"space_group": "P6_3mc (186)", "conventional_cell_to_which_the_indices_refer": {"a_ang": 3.076, "c_ang": 10.073, "gamma": 120.0}, "gap_eV": 2.61, "atoms": [{"element": "C", "neighbours_ang": "3 Si at 1.882, 1 Si at 1.894", "bader_charge_e": -2.75}, {"element": "Si", "neighbours_ang": "4 C at 1.887", "bader_charge_e": 2.75}]}, "rigid_opening_r2SCAN": {"columns": ["opening_ang", "energy_J_per_m2", "traction_GPa", "gap_eV", "largest_moment_muB"], "rows": ["0 | 0.0 | -0.02 | 2.61 | –", "0.15 | 0.282 | 34.9 | 2.56 | –", "0.3 | 0.976 | 55.8 | 2.36 | –", "0.45 | 1.904 | 66.7 | 1.92 | –", "0.6 | 2.941 | 70.6 | 1.43 | –", "0.65 | 3.294 | 70.8 | 1.27 | –", "0.8 | 4.344 | 68.6 | 0.77 | –", "1.05 | 5.931 | 55.1 | 0.18 | 0.18", "1.4 | 7.411 | 31.2 | 0.0 | 0.58", "1.9 | 8.357 | 10.7 | 0.07 | 0.76", "2.6 | 8.772 | 2.24 | 0.0 | 0.85", "3.6 | 8.91 | 0.58 | 0.11 | 0.88", "apart | 8.925 | – | 0.11 | 0.89"]}, "starts_on_the_coarser_mesh_r2SCAN": [{"start": "the rigid cut", "work_J_per_m2": 7.22}, {"start": "the rigid cut", "cut": {"bonds_broken_in_the_cell": "4 Si–C of 1.88 Å, 2 Si–C of 1.89 Å", "outermost_atoms": "1 C on the upper face and 1 Si on the lower", "shape": "the sides interlock by 0.10 Å"}, "work_J_per_m2": 7.43}, {"start": "the rigid cut", "cut": {"bonds_broken_in_the_cell": "4 Si–C of 1.88 Å, 2 Si–C of 1.89 Å", "outermost_atoms": "1 Si on both faces", "shape": "it shares one atomic plane's atoms between the sides"}, "work_J_per_m2": 7.77}, {"start": "the potential's lowest", "work_J_per_m2": 7.25}, {"start": "the potential's lowest", "cut": {"bonds_broken_in_the_cell": "4 Si–C of 1.88 Å, 2 Si–C of 1.89 Å", "outermost_atoms": "1 C on the upper face and 1 Si on the lower", "shape": "the sides interlock by 0.10 Å"}, "work_J_per_m2": 7.21}, {"start": "the potential's lowest", "cut": {"bonds_broken_in_the_cell": "4 Si–C of 1.88 Å, 2 Si–C of 1.89 Å", "outermost_atoms": "1 Si on both faces", "shape": "it shares one atomic plane's atoms between the sides"}, "work_J_per_m2": 7.77}, {"start": "a trial of moments", "work_J_per_m2": 6.89, "ended": "as the one given"}, {"start": "a trial of moments", "cut": {"bonds_broken_in_the_cell": "4 Si–C of 1.88 Å, 2 Si–C of 1.89 Å", "outermost_atoms": "1 C on the upper face and 1 Si on the lower", "shape": "the sides interlock by 0.10 Å"}, "work_J_per_m2": 7.23}, {"start": "a trial of moments", "cut": {"bonds_broken_in_the_cell": "4 Si–C of 1.88 Å, 2 Si–C of 1.89 Å", "outermost_atoms": "1 Si on both faces", "shape": "it shares one atomic plane's atoms between the sides"}, "work_J_per_m2": 7.26}, {"start": "a trial of moments", "work_J_per_m2": 6.97}, {"start": "a trial of moments", "cut": {"bonds_broken_in_the_cell": "4 Si–C of 1.88 Å, 2 Si–C of 1.89 Å", "outermost_atoms": "1 C on the upper face and 1 Si on the lower", "shape": "the sides interlock by 0.10 Å"}, "work_J_per_m2": 7.15}, {"start": "a trial of moments", "cut": {"bonds_broken_in_the_cell": "4 Si–C of 1.88 Å, 2 Si–C of 1.89 Å", "outermost_atoms": "1 Si on both faces", "shape": "it shares one atomic plane's atoms between the sides"}, "work_J_per_m2": 7.26}, {"start": "a shake of the best", "work_J_per_m2": 6.89}], "relaxed_slab_r2SCAN": {"its_own_cut": {"bonds_broken_in_the_cell": "4 Si–C of 1.88 Å, 2 Si–C of 1.89 Å", "outermost_atoms": "1 C on both faces", "shape": "it shares one atomic plane's atoms between the sides"}, "ionisation_energy_of_the_highest_filled_level_which_may_be_a_surface_state_eV": {"upper_face": 5.53, "lower_face": 4.74}, "moment_muB_per_cell": 2.0, "outermost_atoms_of_the_upper_face": [{"element": "C", "depth_ang": 0.0, "moved_outwards_ang": -0.03, "moved_sideways_ang": 0.12, "neighbours_ang": "2 Si at 1.769, 1 Si at 1.831", "bader_charge_e": -2.62, "moment_muB": 0.0}, {"element": "Si", "depth_ang": 0.4, "moved_outwards_ang": 0.07, "moved_sideways_ang": 0.07, "neighbours_ang": "2 C at 1.769, 1 C at 2.035", "bader_charge_e": 2.46, "moment_muB": 0.0}, {"element": "C", "depth_ang": 0.49, "moved_outwards_ang": -0.12, "moved_sideways_ang": 0.09, "neighbours_ang": "1 Si at 1.718, 2 Si at 1.831", "bader_charge_e": -2.47, "moment_muB": 0.0}, {"element": "Si", "depth_ang": 0.69, "moved_outwards_ang": 0.16, "moved_sideways_ang": 0.1, "neighbours_ang": "3 C at 1.831, 1 C at 2.024", "bader_charge_e": 2.79, "moment_muB": 0.0}, {"element": "Si", "depth_ang": 1.01, "moved_outwards_ang": -0.15, "moved_sideways_ang": 0.82, "neighbours_ang": "2 C at 1.872", "bader_charge_e": 1.44, "moment_muB": 0.0}], "outermost_atoms_of_the_lower_face": [{"element": "C", "depth_ang": 0.0, "moved_outwards_ang": -0.41, "moved_sideways_ang": 0.81, "neighbours_ang": "1 C at 1.387, 2 Si at 1.859", "bader_charge_e": -1.42, "moment_muB": 0.0}, {"element": "C", "depth_ang": 0.17, "moved_outwards_ang": -0.19, "moved_sideways_ang": 0.87, "neighbours_ang": "1 C at 1.387, 2 Si at 1.858", "bader_charge_e": -1.34, "moment_muB": 0.01}, {"element": "Si", "depth_ang": 0.71, "moved_outwards_ang": -0.05, "moved_sideways_ang": 0.19, "neighbours_ang": "2 C at 1.859, 1 C at 1.884, 1 C at 1.920", "bader_charge_e": 2.71, "moment_muB": 0.0}, {"element": "Si", "depth_ang": 1.01, "moved_outwards_ang": 0.05, "moved_sideways_ang": 0.05, "neighbours_ang": "2 C at 1.893, 1 C at 1.910", "bader_charge_e": 2.02, "moment_muB": 0.27}, {"element": "Si", "depth_ang": 1.05, "moved_outwards_ang": 0.01, "moved_sideways_ang": 0.17, "neighbours_ang": "2 C at 1.858, 1 C at 1.889, 1 C at 1.918", "bader_charge_e": 2.7, "moment_muB": 0.0}], "structure": {"cell_ang": [[3.076, 0.0, 0.0], [0.0, 11.396, 0.0], [0.0, 0.0, 29.0]], "atoms_ang": ["C -3.076 9.089 8.122", "C 1.538 0.393 8.553", "C -1.538 6.558 6.663", "C -1.538 5.182 6.837", "Si -3.076 7.319 7.376", "Si 1.538 -1.301 7.670", "Si 0.000 4.624 7.717", "Si 0.000 1.383 8.071", "C -1.538 7.977 10.604", "C 3.076 -0.821 10.931", "C 0.000 6.140 8.845", "C 0.000 3.108 8.892", "Si -1.538 6.275 9.825", "Si 3.076 -2.500 10.060", "Si 1.538 3.227 10.027", "Si 1.538 0.150 10.444", "C 0.000 6.691 12.926", "C 4.615 -2.070 13.315", "C 1.538 4.843 11.014", "C 1.538 1.832 11.319", "Si 0.000 4.997 12.065", "Si 4.615 -3.739 12.433", "Si 3.076 1.959 12.433", "Si 3.076 -1.097 12.825", "C 1.538 5.445 15.281", "C 6.153 -3.316 15.670", "C 3.076 3.628 13.315", "C 3.076 0.578 13.711", "Si 1.538 3.771 14.395", "Si 6.153 -4.984 14.788", "Si 4.615 0.714 14.788", "Si 4.615 -2.343 15.180", "C 3.076 4.204 17.632", "C 7.691 -4.554 17.957", "C 4.615 2.382 15.670", "C 4.615 -0.668 16.066", "Si 3.076 2.523 16.763", "Si 7.691 -6.247 17.125", "Si 6.153 -0.536 17.169", "Si 6.153 -3.581 17.516", "C 4.615 2.983 20.006", "C 9.229 -5.753 20.318", "C 6.153 1.129 18.053", "C 6.153 -1.935 18.468", "Si 4.615 1.324 19.141", "Si 9.229 -7.490 19.516", "Si 7.691 -1.822 19.565", "Si 7.691 -4.890 19.759", "C 6.153 1.799 22.224", "C 10.768 -6.931 22.710", "C 7.691 -0.161 20.440", "C 7.691 -3.264 20.801", "Si 6.153 0.308 21.368", "Si 10.768 -8.627 22.018", "Si 9.229 -3.840 21.699", "Si 9.229 -6.154 22.313"]}}, "notes_on_the_results": {"doubts": ["From either of two starts, a single point for PBEsol's value kept under half the moments of the state that it repeats, so it may be another magnetic state's.", "The clean slab's relaxation reaches its held middle, whose bonds changed by up to 1.5% and whose forces reach 0.6 eV/Å. So a thicker slab may give a lower work."]}, "run_times": ["r²SCAN relaxation of the crystal, in VASP (8 atoms): 276 s on 16 vCPUs (AMD EPYC).", "a search of cuts and their faces on the learned potential PET-MAD (56 atoms): 1,131 s on 16 vCPUs (AMD EPYC).", "r²SCAN relaxation of a slab, in VASP, 12 runs (56 atoms): 1,373 to 8,522 s each on 32 vCPUs (AMD EPYC, Intel Xeon).", "r²SCAN relaxation of a slab, from a shake, in VASP (56 atoms): 3,645 s on 32 vCPUs (AMD EPYC).", "r²SCAN single point of a slab, in VASP, 6 runs (56 atoms): 456 to 5,567 s each on 32 vCPUs (AMD EPYC, Intel Xeon).", "r²SCAN single point of the closed cell, in VASP, 2 runs (56 atoms): 95 to 522 s each on 32 vCPUs (AMD EPYC, Intel Xeon).", "r²SCAN single point of a partly opened cut, in VASP, 11 runs (56 atoms): 605 to 14,161 s each on 32 vCPUs (AMD EPYC, Intel Xeon).", "PBEsol relaxation of the crystal, in VASP (8 atoms): 67 s on 16 vCPUs (AMD EPYC).", "PBEsol single point of the closed cell, in VASP (56 atoms): 300 s on 32 vCPUs (AMD EPYC).", "PBEsol single point of a slab, in VASP, 3 runs (56 atoms): 1,073 to 1,660 s each on 32 vCPUs (AMD EPYC, Intel Xeon).", "PBEsol single point of a partly opened cut, in VASP (56 atoms): 292 s on 32 vCPUs (Intel Xeon).", "r²SCAN+rVV10 single point of the closed cell, in VASP (56 atoms): 683 s on 32 vCPUs (Intel Xeon).", "r²SCAN+rVV10 single point of a slab, in VASP, 3 runs (56 atoms): 2,015 to 5,704 s each on 32 vCPUs (AMD EPYC, Intel Xeon).", "r²SCAN+rVV10 single point of a partly opened cut, in VASP (56 atoms): 416 s on 32 vCPUs (AMD EPYC).", "HSE06 single point of the closed cell, in VASP (56 atoms): 456 s on 32 vCPUs (Intel Xeon).", "HSE06 single point of a slab, in VASP (56 atoms): 4,191 s on 32 vCPUs (AMD EPYC).", "r²SCAN phonons and stiffness of the unstrained crystal, in VASP (32 atoms): 1,059 s on 32 vCPUs (Intel Xeon)."]}